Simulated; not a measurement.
{"series": "Wet etching by HF₂⁻, with 3 further water molecules: Si–H, with SiH₃ or OSiH₃ on the centre", "what_changes": "the number of OSiH₃ groups on the centre", "about": "These values are gathered from the members' own records, and the series may have further members that aren't given here. A pair of members is compared in the methods that have both. The methods disagree on it if two put it in opposite orders, each by more than any stated margin, and it's otherwise too close to tell if one is within that margin. Signs are counted likewise. A percentage is null where the mean size is within the margin. Agreement between methods doesn't show that they're right.", "quantities": [{"quantity": "the free-energy barrier at 25 °C, in kJ/mol, as the largest rise from the separate reactants, their complex or an intermediate", "methods_and_checks": ["Each cluster is a free molecule, whose name gives the bond that breaks after a dash, or as atoms 1 and 2 of its SMILES, and one step's rate isn't a film's etch rate. The functionals' values are def2-TZVPD single points by PySCF 2.15.1, in SMD water unless another continuum is named, on B3LYP-D4's structures, which a learned potential proposed, and with B3LYP-D4's vibrations. Any CCSD(T) is Psi4 1.11's DLPNO, with MP2's correction to the basis limit and ωB97M-V's solvation. The separate reactants are the cluster alone, and the etchant with its waters, each at 1 mol/L but for water, which is pure. Every method's barrier is along the path whose top is the lowest found by ωB97M-V, though it may start from a minimum beside that path, and every method's highest free energy is on that same path, which needn't be the lowest by the other methods. These calculations missed their check against measurements. ωB97M-V's barriers are 13 kJ/mol (17%) off on average for molecules in water, and order 49 of 53 clearly different pairs rightly, but its differences are about as far off as the measured ones are large. Against films' etch rates it's 27 kJ/mol (30%) off for Si, Ge and their compounds, and 44 (54%) too low for metals' oxides. It orders only 24 of 35 clear pairs of films rightly, and wrongly makes nitride faster than silica in dilute HF, and Ge slower than Si in H₂O₂."], "members": [{"member": "Si(SiH₃)₃–H", "note": "Associative.", "ωB97M-V": 93.2, "PBE0-D3(BJ)": 92.4, "r²SCAN-D4": 82.2, "LC-ωPBE-D3(BJ)": 98.9, "CCSD(T)": 108.0, "ωB97M-V in C-PCM": 96.6}, {"member": "Si(OSiH₃)(SiH₃)₂–H", "note": "Associative.", "ωB97M-V": 73.3, "PBE0-D3(BJ)": 74.2, "r²SCAN-D4": 59.1, "LC-ωPBE-D3(BJ)": 81.7, "ωB97M-V in C-PCM": 76.3}, {"member": "Si(OSiH₃)₂(SiH₃)–H", "note": "Associative.", "ωB97M-V": 68.1, "PBE0-D3(BJ)": 67.3, "r²SCAN-D4": 55.3, "LC-ωPBE-D3(BJ)": 74.9, "ωB97M-V in C-PCM": 67.2}, {"member": "Si(OSiH₃)₃–H", "note": "Associative.", "ωB97M-V": 88.0, "PBE0-D3(BJ)": 101.3, "r²SCAN-D4": 85.9, "LC-ωPBE-D3(BJ)": 101.9, "CCSD(T)": 102.5, "ωB97M-V in C-PCM": 90.5}], "agreement": {"margin": 4.0, "all methods": {"on_each_member's_sign": {"agree": 4, "disagree": 0}, "on_each_pair's_order": {"agree": 4, "disagree": 1, "too_close_to_tell": 1}}, "PBE0-D3(BJ) against ωB97M-V": {"on_each_member's_sign": {"agree": 4, "disagree": 0}, "on_each_pair's_order": {"agree": 5, "disagree": 1}, "mean_difference": 3.15, "mean_absolute_difference_as_percent_of_the_mean_size": 4.9, "mean_absolute_difference_in_changes_between_members_as_percent_of_their_mean_size": 48.9}, "r²SCAN-D4 against ωB97M-V": {"on_each_member's_sign": {"agree": 4, "disagree": 0}, "on_each_pair's_order": {"agree": 4, "disagree": 0, "too_close_to_tell": 2}, "mean_difference": -10.0, "mean_absolute_difference_as_percent_of_the_mean_size": 12.4, "mean_absolute_difference_in_changes_between_members_as_percent_of_their_mean_size": 42.3}, "LC-ωPBE-D3(BJ) against ωB97M-V": {"on_each_member's_sign": {"agree": 4, "disagree": 0}, "on_each_pair's_order": {"agree": 5, "disagree": 0, "too_close_to_tell": 1}, "mean_difference": 8.7, "mean_absolute_difference_as_percent_of_the_mean_size": 10.8, "mean_absolute_difference_in_changes_between_members_as_percent_of_their_mean_size": 29.1}, "ωB97M-V in C-PCM against ωB97M-V": {"on_each_member's_sign": {"agree": 4, "disagree": 0}, "on_each_pair's_order": {"agree": 6, "disagree": 0}, "mean_difference": 2.0, "mean_absolute_difference_as_percent_of_the_mean_size": 3.0, "mean_absolute_difference_in_changes_between_members_as_percent_of_their_mean_size": 14.9}, "CCSD(T) against ωB97M-V": {"on_each_member's_sign": {"agree": 2, "disagree": 0}, "on_each_pair's_order": {"agree": 1, "disagree": 0}, "mean_difference": 14.6, "mean_absolute_difference_as_percent_of_the_mean_size": 16.2, "mean_absolute_difference_in_changes_between_members_as_percent_of_their_mean_size": 5.8}}}, {"quantity": "the path's highest free energy above the separate reactants at 25 °C, in kJ/mol", "methods_and_checks": ["Each cluster is a free molecule, whose name gives the bond that breaks after a dash, or as atoms 1 and 2 of its SMILES, and one step's rate isn't a film's etch rate. The functionals' values are def2-TZVPD single points by PySCF 2.15.1, in SMD water unless another continuum is named, on B3LYP-D4's structures, which a learned potential proposed, and with B3LYP-D4's vibrations. Any CCSD(T) is Psi4 1.11's DLPNO, with MP2's correction to the basis limit and ωB97M-V's solvation. The separate reactants are the cluster alone, and the etchant with its waters, each at 1 mol/L but for water, which is pure. Every method's barrier is along the path whose top is the lowest found by ωB97M-V, though it may start from a minimum beside that path, and every method's highest free energy is on that same path, which needn't be the lowest by the other methods. These calculations missed their check against measurements. ωB97M-V's barriers are 13 kJ/mol (17%) off on average for molecules in water, and order 49 of 53 clearly different pairs rightly, but its differences are about as far off as the measured ones are large. Against films' etch rates it's 27 kJ/mol (30%) off for Si, Ge and their compounds, and 44 (54%) too low for metals' oxides. It orders only 24 of 35 clear pairs of films rightly, and wrongly makes nitride faster than silica in dilute HF, and Ge slower than Si in H₂O₂."], "members": [{"member": "Si(SiH₃)₃–H", "ωB97M-V": 93.2, "PBE0-D3(BJ)": 92.4, "r²SCAN-D4": 82.2, "LC-ωPBE-D3(BJ)": 98.9, "CCSD(T)": 108.0, "ωB97M-V in C-PCM": 96.6}, {"member": "Si(OSiH₃)(SiH₃)₂–H", "ωB97M-V": 73.3, "PBE0-D3(BJ)": 74.2, "r²SCAN-D4": 59.1, "LC-ωPBE-D3(BJ)": 81.7, "ωB97M-V in C-PCM": 76.3}, {"member": "Si(OSiH₃)₂(SiH₃)–H", "ωB97M-V": 68.1, "PBE0-D3(BJ)": 67.3, "r²SCAN-D4": 55.3, "LC-ωPBE-D3(BJ)": 74.9, "ωB97M-V in C-PCM": 67.2}, {"member": "Si(OSiH₃)₃–H", "ωB97M-V": 88.0, "PBE0-D3(BJ)": 101.3, "r²SCAN-D4": 85.9, "LC-ωPBE-D3(BJ)": 101.9, "CCSD(T)": 102.5, "ωB97M-V in C-PCM": 90.5}], "agreement": {"margin": 4.0, "all methods": {"on_each_member's_sign": {"agree": 4, "disagree": 0}, "on_each_pair's_order": {"agree": 4, "disagree": 1, "too_close_to_tell": 1}}, "PBE0-D3(BJ) against ωB97M-V": {"on_each_member's_sign": {"agree": 4, "disagree": 0}, "on_each_pair's_order": {"agree": 5, "disagree": 1}, "mean_difference": 3.15, "mean_absolute_difference_as_percent_of_the_mean_size": 4.9, "mean_absolute_difference_in_changes_between_members_as_percent_of_their_mean_size": 48.9}, "r²SCAN-D4 against ωB97M-V": {"on_each_member's_sign": {"agree": 4, "disagree": 0}, "on_each_pair's_order": {"agree": 4, "disagree": 0, "too_close_to_tell": 2}, "mean_difference": -10.0, "mean_absolute_difference_as_percent_of_the_mean_size": 12.4, "mean_absolute_difference_in_changes_between_members_as_percent_of_their_mean_size": 42.3}, "LC-ωPBE-D3(BJ) against ωB97M-V": {"on_each_member's_sign": {"agree": 4, "disagree": 0}, "on_each_pair's_order": {"agree": 5, "disagree": 0, "too_close_to_tell": 1}, "mean_difference": 8.7, "mean_absolute_difference_as_percent_of_the_mean_size": 10.8, "mean_absolute_difference_in_changes_between_members_as_percent_of_their_mean_size": 29.1}, "ωB97M-V in C-PCM against ωB97M-V": {"on_each_member's_sign": {"agree": 4, "disagree": 0}, "on_each_pair's_order": {"agree": 6, "disagree": 0}, "mean_difference": 2.0, "mean_absolute_difference_as_percent_of_the_mean_size": 3.0, "mean_absolute_difference_in_changes_between_members_as_percent_of_their_mean_size": 14.9}, "CCSD(T) against ωB97M-V": {"on_each_member's_sign": {"agree": 2, "disagree": 0}, "on_each_pair's_order": {"agree": 1, "disagree": 0}, "mean_difference": 14.6, "mean_absolute_difference_as_percent_of_the_mean_size": 16.2, "mean_absolute_difference_in_changes_between_members_as_percent_of_their_mean_size": 5.8}}}]}